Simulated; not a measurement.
{"series": "Single impacts of Ar at 50 eV on Mo(110), with half a layer of O in threefold hollows (2×1), aimed at point 2 of an evenly scattered sequence", "what_changes": "the angle from the normal", "about": "These values are gathered from the members' own records, and the series may have further members that aren't given here. A pair of members is compared in the methods that have both. The methods disagree on it if two put it in opposite orders, each by more than any stated margin, and it's otherwise too close to tell if one is within that margin. Signs are counted likewise. A percentage is null where the mean size is within the margin. Agreement between methods doesn't show that they're right.", "quantities": [{"quantity": "the share of its energy that the projectile takes away, in %", "methods_and_checks": ["Each value is from one trajectory of a neutral atom into a slab at rest, by Born–Oppenheimer dynamics in VASP in the functional that is named. It hasn't been checked against measurements. The periodic cells are small, which can change what leaves and the damage. Such cells were tested against much larger ones with Ar, on a learned potential. Where either cell lost an atom off its top, both lost as many in about 70%. The counts of broken bonds differed by 28% of their mean. Bonds are judged by distance."], "members": [{"member": "0°", "note": "In r²SCAN: The Ar is reflected, and keeps 7.06 eV (14.1% of its energy). Nothing else leaves within 427 fs. Once relaxed, atoms of the slab that have moved by over 1 Å: 1 O (it began 1.1 Å above the host's top). The furthest move is 1.94 Å. Bonds between its remaining atoms that are broken: 1 Mo–O. New ones: 1 Mo–O (2.01 Å).", "r²SCAN": 14.1}, {"member": "30°", "note": "In r²SCAN: The Ar is reflected, and keeps 10.76 eV (21.5% of its energy). Nothing else leaves within 702 fs. Once relaxed, atoms of the slab that have moved by over 1 Å: 2 O (the deepest began 1.1 Å above the host's top). The furthest move is 3.24 Å. Bonds between its remaining atoms that are broken: 3 Mo–O. New ones: 3 Mo–O (2.01 to 2.07 Å). Its own record lists a doubt.", "r²SCAN": 21.5}, {"member": "55°", "note": "In r²SCAN: The Ar is reflected, and keeps 24.72 eV (49.4% of its energy). Nothing else leaves within 374 fs. Once relaxed, atoms of the slab that have moved by over 1 Å: 3 O (the deepest began 1.1 Å above the host's top). The furthest move is 5.27 Å. Bonds between its remaining atoms that are broken: 7 Mo–O. New ones: 5 Mo–O (1.71 to 2.06 Å).", "r²SCAN": 49.4}, {"member": "75°", "note": "In r²SCAN: The Ar is reflected, and keeps 43.69 eV (87.4% of its energy). Nothing else leaves within 217 fs. Once relaxed, atoms of the slab that have moved by over 1 Å: 1 O (it began 1.1 Å above the host's top). The furthest move is 2.53 Å. Bonds between its remaining atoms that are broken: 2 Mo–O. New ones: 2 Mo–O (2.05 to 2.06 Å).", "r²SCAN": 87.4}]}, {"quantity": "the projectile's greatest depth beneath the host's highest atom, in Å", "methods_and_checks": ["Each value is from one trajectory of a neutral atom into a slab at rest, by Born–Oppenheimer dynamics in VASP in the functional that is named. It hasn't been checked against measurements."], "members": [{"member": "0°", "r²SCAN": -1.08}, {"member": "30°", "note": "Its own record lists a doubt.", "r²SCAN": -1.47}, {"member": "55°", "r²SCAN": -1.69}, {"member": "75°", "r²SCAN": -2.49}]}, {"quantity": "the greatest kinetic energy of any of the slab's atoms, in eV", "methods_and_checks": ["Each value is from one trajectory of a neutral atom into a slab at rest, by Born–Oppenheimer dynamics in VASP in the functional that is named. It hasn't been checked against measurements."], "members": [{"member": "0°", "r²SCAN": 17.11}, {"member": "30°", "note": "Its own record lists a doubt.", "r²SCAN": 21.99}, {"member": "55°", "r²SCAN": 4.82}, {"member": "75°", "r²SCAN": 1.88}]}, {"quantity": "the potential energy at the step with the greatest force on the projectile, in eV", "methods_and_checks": ["Single points in VASP on structures from one r²SCAN trajectory for each member, counted from the slab at rest and the projectile far away. All the methods share those structures, and what an impact leaves is partly chance, so their agreement doesn't make a jump between members a trend. No such energy has been checked against a measurement."], "members": [{"member": "0°", "r²SCAN": 32.42, "r²SCAN+rVV10": 32.19, "PBEsol": 30.85, "RPBE": 33.15}, {"member": "30°", "note": "Its own record lists a doubt.", "r²SCAN": 18.61, "r²SCAN+rVV10": 18.38, "PBEsol": 17.53, "RPBE": 19.19}, {"member": "55°", "r²SCAN": 11.85, "r²SCAN+rVV10": 11.61, "PBEsol": 10.83, "RPBE": 12.79}, {"member": "75°", "r²SCAN": 4.99, "r²SCAN+rVV10": 4.8, "PBEsol": 4.56, "RPBE": 5.43}], "agreement": {"margin": 0.2, "all methods": {"on_each_member's_sign": {"agree": 4, "disagree": 0}, "on_each_pair's_order": {"agree": 6, "disagree": 0}}, "r²SCAN+rVV10 against r²SCAN": {"on_each_member's_sign": {"agree": 4, "disagree": 0}, "on_each_pair's_order": {"agree": 6, "disagree": 0}, "mean_difference": -0.223, "mean_absolute_difference_as_percent_of_the_mean_size": 1.3, "mean_absolute_difference_in_changes_between_members_as_percent_of_their_mean_size": 0.2}, "PBEsol against r²SCAN": {"on_each_member's_sign": {"agree": 4, "disagree": 0}, "on_each_pair's_order": {"agree": 6, "disagree": 0}, "mean_difference": -1.02, "mean_absolute_difference_as_percent_of_the_mean_size": 6.0, "mean_absolute_difference_in_changes_between_members_as_percent_of_their_mean_size": 3.9}, "RPBE against r²SCAN": {"on_each_member's_sign": {"agree": 4, "disagree": 0}, "on_each_pair's_order": {"agree": 6, "disagree": 0}, "mean_difference": 0.672, "mean_absolute_difference_as_percent_of_the_mean_size": 4.0, "mean_absolute_difference_in_changes_between_members_as_percent_of_their_mean_size": 1.9}}}, {"quantity": "the lasting energy of the relaxed slab and of all that left it, in eV", "methods_and_checks": ["Single points in VASP on structures from one r²SCAN trajectory for each member, counted from the slab at rest and the projectile far away. All the methods share those structures, and what an impact leaves is partly chance, so their agreement doesn't make a jump between members a trend. No such energy has been checked against a measurement. The periodic cells are small, which can change what leaves and the damage. Such cells were tested against much larger ones with Ar, on a learned potential. Where either cell lost an atom off its top, both lost as many in about 70%. The counts of broken bonds differed by 28% of their mean. Bonds are judged by distance."], "members": [{"member": "0°", "note": "One k-point couples the damage to its periodic images, so each method's value includes +0.10 eV, by which a shifted 2×2 mesh changes r²SCAN's on the same structures.", "r²SCAN": 0.58, "r²SCAN+rVV10": 0.58, "PBEsol": 0.5, "RPBE": 0.52}, {"member": "30°", "note": "One k-point couples the damage to its periodic images, so each method's value includes +0.13 eV, by which a shifted 2×2 mesh changes r²SCAN's on the same structures. Its own record lists a doubt.", "r²SCAN": 0.37, "r²SCAN+rVV10": 0.38, "PBEsol": 0.33, "RPBE": 0.32}, {"member": "55°", "note": "One k-point couples the damage to its periodic images, so each method's value includes +0.22 eV, by which a shifted 2×2 mesh changes r²SCAN's on the same structures.", "r²SCAN": 2.31, "r²SCAN+rVV10": 2.35, "PBEsol": 2.2, "RPBE": 1.9}, {"member": "75°", "note": "One k-point couples the damage to its periodic images, so each method's value includes +0.17 eV, by which a shifted 2×2 mesh changes r²SCAN's on the same structures.", "r²SCAN": 0.43, "r²SCAN+rVV10": 0.43, "PBEsol": 0.34, "RPBE": 0.37}], "agreement": {"margin": 0.3, "all methods": {"on_each_member's_sign": {"agree": 4, "disagree": 0}, "on_each_pair's_order": {"agree": 3, "disagree": 0, "too_close_to_tell": 3}}, "r²SCAN+rVV10 against r²SCAN": {"on_each_member's_sign": {"agree": 4, "disagree": 0}, "on_each_pair's_order": {"agree": 3, "disagree": 0, "too_close_to_tell": 3}, "mean_difference": 0.0125, "mean_absolute_difference_as_percent_of_the_mean_size": 1.4, "mean_absolute_difference_in_changes_between_members_as_percent_of_their_mean_size": 2.2}, "PBEsol against r²SCAN": {"on_each_member's_sign": {"agree": 4, "disagree": 0}, "on_each_pair's_order": {"agree": 3, "disagree": 0, "too_close_to_tell": 3}, "mean_difference": -0.08, "mean_absolute_difference_as_percent_of_the_mean_size": 8.7, "mean_absolute_difference_in_changes_between_members_as_percent_of_their_mean_size": 3.7}, "RPBE against r²SCAN": {"on_each_member's_sign": {"agree": 4, "disagree": 0}, "on_each_pair's_order": {"agree": 3, "disagree": 0, "too_close_to_tell": 3}, "mean_difference": -0.145, "mean_absolute_difference_as_percent_of_the_mean_size": 15.7, "mean_absolute_difference_in_changes_between_members_as_percent_of_their_mean_size": 18.1}}}]}